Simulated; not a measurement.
{"formula": "Pt2RhTe6", "space_group": "P-31m", "property": "orbital make-up of the electronic states", "method": {"name": "r²SCAN+rVV10, with Löwdin's projections of the states", "program": "our DFT code", "known_error": "In our tests on 61 crystals, our DFT code and VASP agreed within 0.05 eV on a centre and 1 point on a share nine times in ten, but another choice of orbitals often changes a share by 10 to 60% of itself, and typically moves a centre by 0.1 eV, or by 0.3 for an early metal's d and 0.7 for a metal's p."}, "notes": ["Our DFT code projects the states on free atoms' orbitals, made orthogonal by Löwdin's method, and our own script averages over energy, so counts and shares are approximate.", "A shell's centre is the mean energy of the middle 80% of its filled states, over all its element's atoms, and its marks are the means around their 10% and 90% points. Its count includes its share of the bonds, so a formally empty shell has one too.", "Energies are from the Fermi level, and states are counted down to −12 eV, or −17 for Te 5s and Te 5p. A shell may have gaps between its marks, so its centre is a mean and needn't be a level. Weight in a distant band can pull a mark far out, and the centre too.", "Densities of states are of both spins, and are converged to about 5%, except beside narrow peaks and in dips. Those at the Fermi level are averaged over about 0.1 eV, so beside a steep edge they take in its tail.", "The rest of the states lies in shells that aren't named, such as most elements' outer s, or in no orbital, as between the atoms. Most metals' empty p shells aren't projected on, so their neighbours' counts and shares take in part of that weight.", "These states are calculated without spin–orbit coupling, which would split Pt 5d and Te 5p."], "values": {"filled_shells": {"Pt 5d": {"electrons_per_atom": 8.8, "centre_eV": -4.12, "lower_mark_eV": -5.8, "upper_mark_eV": -2.3}, "Rh 4d": {"electrons_per_atom": 8.3, "centre_eV": -2.84, "lower_mark_eV": -5.1, "upper_mark_eV": -1.3}, "Te 5s": {"electrons_per_atom": 1.9, "centre_eV": -11.79, "lower_mark_eV": -13.1, "upper_mark_eV": -6.9}, "Te 5p": {"electrons_per_atom": 4.1, "centre_eV": -3.6, "lower_mark_eV": -6.2, "upper_mark_eV": -0.9}}, "states_at_the_fermi_level_per_eV_per_atom": 0.17, "mean_states_per_eV_per_atom_in_ranges_from_the_fermi_level": {"−1.5 to 0 eV": 0.53, "−0.3 to 0 eV": 0.21, "0 to 0.3 eV": 0.21, "0 to 1.5 eV": 0.42}, "shares_at_the_fermi_level_percent": {"Te 5p": 74, "Pt 5d": 10, "Rh 4d": 7, "Te 5s": 3, "the rest": 5}, "states_at_the_fermi_level_per_eV_per_atom_of_its_element": {"Pt 5d": 0.075, "Rh 4d": 0.11, "Te 5s": 0.009, "Te 5p": 0.19}}, "structure": {"cell": {"a": 6.955, "c": 5.287}, "sites": [["Pt", "2c", "1/3", "2/3", 0], ["Rh", "1a", 0, 0, 0], ["Te", "6k", 0.3286, 0, 0.2546]], "relaxed_in": "r²SCAN+rVV10", "starting_structure": "a guess, made by putting other elements into another crystal's structure, and relaxing or resizing it with learned potentials"}, "ground_state": {"method": "r²SCAN+rVV10", "program": "our DFT code", "energy_above_hull_meV_per_atom": 0, "magnetic_order": "none"}, "notes_on_the_results": {"notes": ["Within 1.5 eV of the Fermi level the density of states, per eV and atom and averaged over about 0.1 eV, is highest (0.87) at −1.45 eV. Within 1.5 eV of the Fermi level it is lowest (0.17) at the Fermi level."]}, "run_times": {"this_property": ["Our DFT code, r²SCAN+rVV10 single point with density of states (9 atoms, 252 k-points, 1,573-point k-mesh for the density of states): 21 s on 16 vCPUs (AMD EPYC)."]}}